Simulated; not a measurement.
{"formula": "Ba5Bi2O10", "space_group": "Cc", "property": "orbital make-up of the electronic states", "method": {"name": "r²SCAN, with Löwdin's projections of the states", "program": "our DFT code", "known_error": "In our tests on 61 crystals, our DFT code and VASP agreed within 0.05 eV on a centre and 1 point on a share nine times in ten, but another choice of orbitals often changes a share by 10 to 60% of itself, and typically moves a centre by 0.1 eV, or by 0.3 for an early metal's d and 0.7 for a metal's p."}, "notes": ["Our DFT code projects the states on free atoms' orbitals, made orthogonal by Löwdin's method, and our own script averages over energy, so counts and shares are approximate.", "A shell's centre is the mean energy of the middle 80% of its filled states, over all its element's atoms, and its marks are the means around their 10% and 90% points. Its count includes its share of the bonds, so a formally empty shell has one too.", "What a shell has below the lowest energy that is counted, as in the 2s bands of N, O and F, is left out, so its count can be short.", "Energies are from the valence-band top, and states are counted down to −12 eV, or −17 for Ba 5p and Bi 6s. A shell may have gaps between its marks, so its centre is a mean and needn't be a level. Weight in a distant band can pull a mark far out, and the centre too.", "The shares of the highest filled and the lowest empty state are means over any states that are degenerate with them. Those within 0.3 eV can differ, since a flatter band nearby can outweigh that state.", "The rest of the states lies in shells that aren't named, such as most elements' outer s, or in no orbital, as between the atoms. Most metals' empty p shells aren't projected on, so their neighbours' counts and shares take in part of that weight.", "The empty d shell of Ba is projected on for the shares, and not for the counts.", "The d shell of Ba is wide enough to take in part of the neighbours' states, so its weight in the filled states can be too high.", "These states are calculated without spin–orbit coupling, which would split Ba 5p and Bi 6p.", "The remaining notes are on the crystal's structure and ground state.", "The gap in r²SCAN is typically 20 to 30% too narrow, by our tests."], "caution": "The crystal's structure or ground state is in some doubt; see the notes after the results.", "structure": {"cell": {"a": 6.254, "b": 10.869, "c": 18.474, "beta": 88.55}, "sites": [["Ba", "4a", 0, 0.0088, 0], ["Ba", "4a", 0.0223, 0.0145, 0.7442], ["Ba", "4a", 0.0226, 0.3175, 0.8951], ["Ba", "4a", 0.0475, 0.3409, 0.3507], ["Ba", "4a", 0.505, 0.1685, 0.6235], ["Bi", "4a", 0.0241, 0.3473, 0.7042], ["Bi", "4a", 0.4951, 0.1716, 0.0416], ["O", "4a", 0.0899, 0.4811, 0.2439], ["O", "4a", 0.182, 0.2136, 0.4779], ["O", "4a", 0.2532, 0.3829, 0.6112], ["O", "4a", 0.2119, 0.2353, 0.0032], ["O", "4a", 0.2562, 0.2541, 0.7586], ["O", "4a", 0.2699, 0.1843, 0.2745], ["O", "4a", 0.3157, 0.067, 0.1256], ["O", "4a", 0.4463, 0.4184, 0.3729], ["O", "4a", 0.5182, 0.0174, 0.9781], ["O", "4a", 0.4655, 0.3077, 0.132]], "relaxed_in": "r²SCAN", "starting_structure": "a guess, made by putting other elements into another crystal's structure, and relaxing or resizing it with learned potentials"}, "values": {"filled_shells": {"Ba 5p": {"electrons_per_atom": 5.9, "centre_eV": -11.0, "lower_mark_eV": -11.5, "upper_mark_eV": -10.0}, "Bi 6s": {"electrons_per_atom": 1.0, "centre_eV": -8.68, "lower_mark_eV": -10.0, "upper_mark_eV": -8.4}, "Bi 6p": {"electrons_per_atom": 1.1, "centre_eV": -3.94, "lower_mark_eV": -5.1, "upper_mark_eV": -3.3}, "O 2p": {"electrons_per_atom": 5.2, "centre_eV": -1.85, "lower_mark_eV": -4.6, "upper_mark_eV": -0.6}}, "shares_within_0.3_eV_of_the_valence_band_top_percent": {"O 2p": 84, "Ba 5d": 10, "the rest": 6}, "shares_within_0.3_eV_of_the_conduction_band_bottom_percent": {"O 2p": 51, "Bi 6s": 21, "Ba 5d": 3, "the rest": 26}, "shares_of_the_highest_filled_state_percent": {"O 2p": 85, "Ba 5d": 10, "the rest": 6}, "shares_of_the_lowest_empty_state_percent": {"O 2p": 45, "Bi 6s": 18, "Ba 5d": 1, "the rest": 36}}, "ground_state": {"method": "r²SCAN", "program": "our DFT code", "energy_above_hull_meV_per_atom": 5, "magnetic_order": "none"}, "notes_on_the_results": {"notes": ["The highest energy at which Ba 5p holds most of the states is −10.19 eV, and the next band begins 1.25 eV above that.", "The remaining notes are on the crystal's structure and ground state.", "The crystal's relaxation moved far from the starting structure."]}, "run_times": {"this_property": ["Our DFT code, r²SCAN single point with density of states, 2 runs (34 atoms, 75 k-points, 300-point k-mesh for the density of states): 2.2 to 3.2 min each on 16 vCPUs (AMD EPYC).", "Of these, the runs added for the analysis of the shells (methods run: r²SCAN) used 36 vCPU-minutes.", "Of these, the runs added for the analysis of the band edges (methods run: r²SCAN) used 51 vCPU-minutes.", "A calculation may also rest on runs that weren't added for it."]}}